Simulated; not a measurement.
{"formula": "Mo3RuBe8", "space_group": "P3m1", "property": "Bader charges", "method": {"name": "r²SCAN, with Bader's analysis of the density", "program": "our DFT code", "known_error": "In our tests on over 100 crystals, our DFT code's and VASP's mean charges of an element differed by 0.01 e in the median, and by about 0.3 e at most, in perchlorates, where our DFT code's match a calculation with all the electrons."}, "notes": ["Sites are numbered by element in the order of the structure's list, and are given only where an element's atoms differ by 0.05 e or more.", "A Bader charge is not an oxidation state: in a salt it's usually smaller, and in an alloy it also counts how the atoms share the space.", "Our own script averages the atoms' charges, and gives any maximum of the density on a bond between two like atoms of a non-metal or metalloid to those atoms.", "Electrons between the atoms, as in an electride, count as an atom's unless the density has a maximum there."], "caution": "Some of these results are doubtful; see the notes after them.", "values": {"mean_charges_e": {"Mo": -0.51, "Ru": -2.03, "Be": null}, "charges_of_unlike_sites_e": {"Mo1": -0.48, "Mo2": -0.5, "Mo3": -0.55}, "mean_basin_volumes_Å3": {"Mo": 17.3, "Ru": 21.1, "Be": 4.6}, "electrons_outside_the_atoms_per_formula_unit": null}, "structure": {"cell": {"a": 4.403, "c": 7.206}, "sites": [["Mo", "1a", 0, 0, 0], ["Mo", "1a", 0, 0, 0.3743], ["Mo", "1b", "1/3", "2/3", 0.5016], ["Ru", "1b", "1/3", "2/3", 0.8736], ["Be", "1c", "2/3", "1/3", 0.4431], ["Be", "1c", "2/3", "1/3", 0.9392], ["Be", "3d", 0.4975, 0.5025, 0.1861], ["Be", "3d", 0.8362, 0.1638, 0.6913]], "relaxed_in": "r²SCAN", "starting_structure": "a guess, made by putting other elements into another crystal's structure, and relaxing or resizing it with learned potentials"}, "ground_state": {"method": "r²SCAN", "program": "our DFT code", "energy_above_hull_meV_per_atom": 5, "magnetic_order": "none"}, "notes_on_the_results": {"notes": ["The density has maxima away from the nuclei, whose 3.00 electrons per formula unit belong to no atom.", "Some are so faint that a small change of the density could remove them. Be has +0.82 e with them and about +0.44 without, so its charge is not settled.", "The basins leave out 9% of the cell, where the density is under 0.001 electrons per bohr³ or belongs to no atom."]}, "run_times": {"this_property": ["Our DFT code, r²SCAN single point with Bader charges (12 atoms, 847 k-points): 77 s on 4 vCPUs (AMD EPYC)."]}}